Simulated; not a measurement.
{"property": "local vibrational modes of a defect", "host": "wurtzite GaN", "formula": "GaN", "defect": "B on a site of Ga paired with an interstitial Li", "symbol": "B_Ga–Li_i", "charge": "+1", "space_group_of_the_host": "P6_3mc", "series": ["Local modes of B on a site of Ga paired with another defect, in wurtzite GaN", "Local modes of B_Ga–Li_i in wurtzite GaN, by charge", "Local modes of B_Ga–Li_i(+1) across hosts"], "method": "Every value is calculated by DFT, and not measured, in the plane-wave PAW program VASP 6.6.1, and is in the meta-GGA r²SCAN unless it's under another method's name. The cell has 72 sites, on the lattice of r²SCAN in our DFT code, with one mean-value k-point, a cutoff of 500 eV and the PAW files B_GW, Ga_d_GW, Li_sv_GW and N_GW_new. Its charge has a uniform background, and its forces no correction for that. Each run began with a rough one in PBEsol, from neutral atoms, whose mismatch in charge can set off a BRMIX warning there. The form and spin that it starts from were the lowest at this charge in HSE06, in a search of many sites, shapes and spins in our DFT code, on an earlier build, in which this charge is stable for some Fermi levels. That leaves out states whose carrier spreads into the host's bands. Such a search misses a lower form in about 4% of cases. r²SCAN relaxed that start, and moved each light atom (Li#2 and B#1) by ±0.02 Å along three axes. The other force constants began as the perfect supercell's in r²SCAN, with guessed springs for new bonds. Those that a local mode needs were then calculated, by further moves along it, until at least 95% of it lay along calculated moves. That analysis is by our own code. To compare methods, the screened hybrid HSE06 and the GGAs PBEsol and RPBE were each set to relax the defect in that cell, and to move it there along the highest of those modes, up to three (only the highest of a degenerate set), allowing for a small change in their shape. All keep that one lattice. Each method's own would change its values. There is no dispersion term, spin–orbit coupling, temperature or zero-point expansion of the lattice.", "lab_check": "For modes of heavier atoms, r²SCAN passed a check against 45 measured lines in semiconductors, with none in an oxide. It found no mode for one. Its harmonic values of the rest were 2.0% off on average and 9% at worst, and its changes between defects in one host were 8% off, with the right sign in 269 of the 270 that were over 3%. HSE06 was about 2% off, and PBEsol and RPBE 3 to 4% too low. Over both H and heavier atoms, 45 isotope shifts were 4.6% off. Most of the measured lines were read in abstracts, reviews and tables, and no mode in a gap of the host's bands was among them.", "known_error": "In 95 defects in oxides, nitrides and other crystals with wide gaps, a cell of about twice this size changed local modes by 0.5% on average and 2.6% at most, but for one that relaxed otherwise. A 2×2×2 k-mesh changed those of about 120 defects by 0.2% on average and 3% at most. Harder PAW files at 950 eV changed 115 defects' modes by 0.5% on average and 7% at most. Moving every atom changed three defects' by at most 0.2%. A mode near a band's edge can count as local in one cell and not in another, and one can be missed if it's weakly localised, above all in a gap, or if it lies mostly on a displaced neighbour. Under 1,000 cm⁻¹ HSE06's values, which come from its forces, are now and then rough. ", "definitions": "A local mode here lies outside the perfect crystal's phonon bands (over 1% above their top, or in a gap and 2.5% clear of them), and has at least 30% of its kinetic energy on the light atoms and their neighbours. The defect's other atoms may have modes of their own, which are given apart, and only where they were calculated and lie over 2% above the bands. The point group is that of the atoms within about 3 Å of the defect, to 0.05 Å. Modes that it makes degenerate are given as one, at their mean, since the cell's shape and its k-points can split them, and can lower the point group too. Wavenumbers are harmonic unless they're called anharmonic, and are for each element's commonest isotope. Whether a mode shows in infrared absorption or Raman scattering isn't calculated. A light atom's force constants and own wavenumbers are with every other atom held, along its three principal axes, and aren't lines of a spectrum. Its quartiles are those of the wavenumbers among which its kinetic energy along that axis is shared once all atoms move. Inside the host's bands these are rough, since they rest mostly on the perfect crystal's force constants, and are no sharp lines. A small v is a vacancy.", "structure_in_r²SCAN": {"shape": "One B lies on a 4-fold site of Ga, with 4 N at 1.58 to 1.79 Å and 1 Li at 2.11 Å. One Li lies between the sites, with 5 N at 1.87 to 2.29 Å, 1 B at 2.11 Å and 5 Ga at 2.25 to 2.54 Å. Those two atoms are 2.11 Å apart.", "point_group": "Cs", "atoms_Å": {"B#1": "0.000 0.000 0.000", "Li#2": "-1.555 0.903 1.111", "N#3": "1.301 -0.743 -0.498", "N#4": "-1.421 -0.738 -0.479", "N#5": "-0.072 1.616 -0.479", "N#6": "-0.046 0.032 1.789", "N#7": "-3.189 0.052 1.975", "N#8": "-1.642 2.744 1.979", "Ga#9": "-3.279 0.000 -0.021", "Ga#10": "-1.637 2.851 -0.019", "Ga#11": "0.011 1.881 2.655", "Ga#12": "-1.614 -0.944 2.655", "Ga#13": "-3.287 1.897 2.688"}, "largest_force_left_eV/Å": 0.009}, "electrons_in_r²SCAN": {"net_spin_μB": 0, "least_gap_within_one_spin_at_the_k_point_eV": 3.53, "energies_of_other_net_spins_above_it_unrelaxed_eV": {"2 μB": 3.48}}, "top_of_the_host's_phonon_bands_in_r²SCAN": "742 cm⁻¹, from the force constants of a perfect cell of 156 sites. Those lack the long-range field of the longest longitudinal optical waves, which may lie higher, or in a gap. Without that field a gap among the optical bands can also close, and a mode in it then isn't listed.", "local_modes": [{"r²SCAN_wavenumber_cm⁻¹": 864, "degeneracy": 1, "lies": "16% above the host's phonon bands", "shares_of_its_kinetic_energy": {"B#1": 0.63, "N#3": 0.15, "N#6": 0.06, "Li#2": 0.03, "N#5": 0.03, "N#4": 0.03}, "moves_for_a_longest_of_1": {"B#1": "-0.83 0.46 0.33", "Li#2": "0.18 -0.10 -0.20", "N#3": "0.35 -0.20 -0.14", "N#4": "0.05 -0.16 -0.11", "N#5": "0.16 0.05 -0.11", "N#6": "0.21 -0.12 0.13", "N#7": "-0.08 0.00 0.05", "N#8": "-0.04 0.06 0.04"}, "changes_of_bonds_with_those_moves": {"Li#2–N#6": 0.15, "Li#2–N#7": 0.27, "Li#2–N#8": 0.26, "B#1–Li#2": -1.26, "Li#2–Ga#13": 0.28, "B#1–N#3": 1.43, "B#1–N#4": -0.35, "B#1–N#5": -0.31, "B#1–N#6": -0.23}, "direction_of_B#1's_move": "71° from the c axis", "isotopes_in_r²SCAN": [{"change": "⁶Li in place of ⁷Li at Li#2", "wavenumber_cm⁻¹": 867, "shift_cm⁻¹": 2.6}, {"change": "¹⁰B in place of ¹¹B at B#1", "wavenumber_cm⁻¹": 892, "shift_cm⁻¹": 27.2}, {"change": "¹⁵N in place of ¹⁴N at N#3", "wavenumber_cm⁻¹": 860, "shift_cm⁻¹": -3.9}], "by_method_cm⁻¹": {"r²SCAN": 864, "HSE06": 876, "PBEsol": 854, "RPBE": 868}, "methods'_range_as_%_of_their_mean": 2.5}, {"r²SCAN_wavenumber_cm⁻¹": 775, "degeneracy": 1, "lies": "4% above the host's phonon bands, but so near them that the longest longitudinal optical waves, which the cell lacks, may reach it", "shares_of_its_kinetic_energy": {"N#6": 0.33, "Li#2": 0.31, "B#1": 0.08, "N#3": 0.07}, "moves_for_a_longest_of_1": {"B#1": "-0.03 0.01 -0.40", "Li#2": "-0.80 0.45 -0.40", "N#3": "-0.06 0.03 0.33", "N#4": "0.00 -0.10 0.11", "N#5": "0.09 0.05 0.11", "N#6": "0.63 -0.36 0.12", "N#7": "0.03 -0.04 0.04", "N#8": "0.05 0.00 0.04"}, "changes_of_bonds_with_those_moves": {"Li#2–N#6": 1.72, "Li#2–N#7": -0.27, "Li#2–N#8": -0.25, "B#1–Li#2": 0.75, "Li#2–Ga#9": -0.67, "Li#2–Ga#10": -0.66, "Li#2–Ga#11": 0.62, "Li#2–Ga#12": 0.61, "Li#2–Ga#13": -0.48, "B#1–N#3": -0.27, "B#1–N#4": -0.12, "B#1–N#5": -0.11, "B#1–N#6": 0.49}, "direction_of_Li#2's_move": "66° from the c axis", "isotopes_in_r²SCAN": [{"change": "⁶Li in place of ⁷Li at Li#2", "wavenumber_cm⁻¹": 798, "shift_cm⁻¹": 23.1}, {"change": "¹⁰B in place of ¹¹B at B#1", "wavenumber_cm⁻¹": 778, "shift_cm⁻¹": 3.3}, {"change": "¹⁵N in place of ¹⁴N at N#6", "wavenumber_cm⁻¹": 767, "shift_cm⁻¹": -7.6}], "by_method_cm⁻¹": {"r²SCAN": 775, "HSE06": 782, "PBEsol": 756, "RPBE": 766}, "methods'_range_as_%_of_their_mean": 3.4}, {"r²SCAN_wavenumber_cm⁻¹": 516, "degeneracy": 1, "lies": "in the gap between the host's phonon bands, from 342 to 538 cm⁻¹", "shares_of_its_kinetic_energy": {"N#5": 0.23, "N#4": 0.2, "N#3": 0.19, "B#1": 0.1, "Li#2": 0.04, "N#6": 0.02, "N#8": 0.02}, "moves_for_a_longest_of_1": {"B#1": "-0.32 -0.67 -0.03", "Li#2": "-0.21 -0.51 0.15", "N#3": "-0.44 -0.79 -0.02", "N#4": "0.12 0.48 0.79", "N#5": "0.40 0.41 -0.82", "N#6": "0.21 0.24 0.05", "N#7": "-0.14 -0.06 0.21", "N#8": "-0.01 -0.20 -0.26", "Ga#9": "0.03 -0.03 -0.03", "Ga#10": "-0.04 0.03 0.04"}, "changes_of_bonds_with_those_moves": {"Li#2–N#7": -0.22, "Li#2–N#8": 0.1, "Li#2–Ga#9": -0.28, "Li#2–Ga#10": 0.52, "Li#2–N#5": 1.36, "Li#2–N#4": -1.13, "Li#2–Ga#11": 0.25, "Li#2–Ga#12": -0.51, "B#1–N#4": -1.12, "B#1–N#5": 1.23}, "isotopes_in_r²SCAN": [{"change": "⁶Li in place of ⁷Li at Li#2", "wavenumber_cm⁻¹": 517, "shift_cm⁻¹": 0.7}, {"change": "¹⁰B in place of ¹¹B at B#1", "wavenumber_cm⁻¹": 519, "shift_cm⁻¹": 2.6}], "by_method_cm⁻¹": {"r²SCAN": 516, "HSE06": 522, "PBEsol": 515, "RPBE": 528}, "methods'_range_as_%_of_their_mean": 2.6}, {"r²SCAN_wavenumber_cm⁻¹": 489, "degeneracy": 1, "lies": "in the gap between the host's phonon bands, from 342 to 538 cm⁻¹", "motion": "It's mostly a motion of other atoms, with under a tenth of its kinetic energy on Li#2 and B#1.", "shares_of_its_kinetic_energy": {"N#4": 0.36, "N#5": 0.3, "B#1": 0.07, "N#3": 0.06, "N#6": 0.04, "N#7": 0.03}, "moves_for_a_longest_of_1": {"B#1": "-0.20 -0.44 -0.03", "Li#2": "0.07 0.26 0.15", "N#3": "0.24 0.32 0.03", "N#4": "0.99 0.04 -0.16", "N#5": "-0.33 0.85 0.05", "N#6": "-0.17 -0.26 0.05", "N#7": "0.00 -0.09 -0.25", "N#8": "-0.07 -0.02 0.22", "Ga#9": "-0.08 0.00 0.01", "Ga#10": "0.03 -0.06 0.00"}, "changes_of_bonds_with_those_moves": {"Li#2–N#8": -0.22, "B#1–Li#2": 0.19, "Li#2–Ga#9": 0.29, "Li#2–Ga#10": -0.19, "Li#2–N#4": 0.42, "Li#2–Ga#11": -0.25, "Li#2–Ga#13": -0.15, "B#1–N#4": -1.18, "B#1–N#5": 1.22}, "isotopes_in_r²SCAN": [{"change": "¹⁰B in place of ¹¹B at B#1", "wavenumber_cm⁻¹": 490, "shift_cm⁻¹": 1.5}]}, {"r²SCAN_wavenumber_cm⁻¹": 480, "degeneracy": 1, "lies": "in the gap between the host's phonon bands, from 342 to 538 cm⁻¹", "shares_of_its_kinetic_energy": {"Li#2": 0.28, "N#5": 0.22, "N#4": 0.17, "N#3": 0.15, "Ga#10": 0.03, "Ga#9": 0.02, "B#1": 0.02}, "moves_for_a_longest_of_1": {"B#1": "0.20 -0.06 -0.05", "Li#2": "-0.38 0.19 0.90", "N#3": "0.43 -0.27 0.05", "N#4": "0.43 -0.29 -0.14", "N#5": "0.45 -0.41 -0.13", "N#7": "-0.03 -0.03 -0.06", "N#8": "0.01 0.04 -0.10", "Ga#9": "-0.08 0.02 0.02", "Ga#10": "-0.06 0.08 0.02"}, "changes_of_bonds_with_those_moves": {"Li#2–N#7": -0.6, "Li#2–N#8": -0.58, "B#1–Li#2": 1.04, "Li#2–Ga#9": 0.28, "Li#2–Ga#10": 0.34, "Li#2–N#5": 1.07, "Li#2–N#4": 1.11, "Li#2–Ga#11": -0.44, "Li#2–Ga#12": -0.47, "Li#2–Ga#13": -0.94, "B#1–N#3": 0.26, "B#1–N#5": -0.32}, "direction_of_Li#2's_move": "25° from the c axis", "isotopes_in_r²SCAN": [{"change": "⁶Li in place of ⁷Li at Li#2", "wavenumber_cm⁻¹": 492, "shift_cm⁻¹": 12.2}, {"change": "¹⁰B in place of ¹¹B at B#1", "wavenumber_cm⁻¹": 481, "shift_cm⁻¹": 0.4}]}, {"r²SCAN_wavenumber_cm⁻¹": 442, "degeneracy": 1, "lies": "in the gap between the host's phonon bands, from 342 to 538 cm⁻¹", "shares_of_its_kinetic_energy": {"N#6": 0.27, "B#1": 0.18, "N#3": 0.13, "N#4": 0.12, "N#5": 0.12}, "moves_for_a_longest_of_1": {"B#1": "-0.22 0.11 -0.88", "Li#2": "0.00 -0.01 0.26", "N#3": "-0.09 0.05 -0.70", "N#4": "-0.21 0.01 -0.64", "N#5": "-0.13 0.16 -0.63", "N#6": "0.19 -0.14 -0.97", "N#7": "0.07 -0.04 -0.05", "N#8": "0.07 -0.03 -0.05", "Ga#11": "-0.02 0.07 0.08", "Ga#12": "-0.07 -0.02 0.08"}, "changes_of_bonds_with_those_moves": {"Li#2–N#6": -0.23, "Li#2–N#7": -0.18, "Li#2–N#8": -0.16, "B#1–Li#2": 0.39, "Li#2–Ga#9": 0.11, "Li#2–Ga#10": 0.12, "Li#2–N#5": 0.59, "Li#2–N#4": 0.6, "Li#2–Ga#12": -0.11, "Li#2–Ga#13": -0.15, "B#1–N#6": -0.11}, "isotopes_in_r²SCAN": [{"change": "¹⁰B in place of ¹¹B at B#1", "wavenumber_cm⁻¹": 446, "shift_cm⁻¹": 4.0}, {"change": "¹⁵N in place of ¹⁴N at N#6", "wavenumber_cm⁻¹": 438, "shift_cm⁻¹": -3.8}]}, {"r²SCAN_wavenumber_cm⁻¹": 426, "degeneracy": 1, "lies": "in the gap between the host's phonon bands, from 342 to 538 cm⁻¹", "shares_of_its_kinetic_energy": {"B#1": 0.3, "N#6": 0.18, "N#5": 0.11, "N#4": 0.1, "N#3": 0.09, "Li#2": 0.03}, "moves_for_a_longest_of_1": {"B#1": "0.52 0.85 0.03", "Li#2": "-0.20 -0.36 -0.01", "N#3": "0.27 0.41 -0.01", "N#4": "0.22 0.46 0.09", "N#5": "0.33 0.41 -0.11", "N#6": "0.36 0.58 -0.06", "N#7": "0.00 -0.05 0.08", "N#8": "-0.02 -0.02 -0.09", "Ga#11": "-0.01 -0.06 -0.01", "Ga#12": "-0.06 -0.04 0.03"}, "changes_of_bonds_with_those_moves": {"Li#2–N#7": -0.25, "Li#2–N#8": 0.27, "Li#2–Ga#9": -0.31, "Li#2–Ga#10": 0.3, "Li#2–N#5": 0.64, "Li#2–N#4": -0.64, "Li#2–Ga#11": 0.25, "Li#2–Ga#12": -0.22, "B#1–N#4": 0.41, "B#1–N#5": -0.38}, "direction_of_B#1's_move": "88° from the c axis", "isotopes_in_r²SCAN": [{"change": "⁶Li in place of ⁷Li at Li#2", "wavenumber_cm⁻¹": 427, "shift_cm⁻¹": 0.9}, {"change": "¹⁰B in place of ¹¹B at B#1", "wavenumber_cm⁻¹": 432, "shift_cm⁻¹": 5.6}]}, {"r²SCAN_wavenumber_cm⁻¹": 382, "degeneracy": 1, "lies": "in the gap between the host's phonon bands, from 342 to 538 cm⁻¹", "shares_of_its_kinetic_energy": {"N#6": 0.25, "B#1": 0.23, "Li#2": 0.15, "N#3": 0.04, "Ga#11": 0.04, "Ga#12": 0.04, "Ga#13": 0.02}, "moves_for_a_longest_of_1": {"B#1": "-0.53 0.40 -0.69", "Li#2": "-0.45 0.24 0.86", "N#3": "-0.32 0.20 0.00", "N#4": "-0.12 0.21 -0.02", "N#5": "-0.19 -0.01 -0.02", "N#6": "-0.33 0.23 0.79", "N#7": "-0.12 -0.03 -0.01", "N#8": "-0.04 0.11 -0.03", "Ga#9": "0.02 -0.07 0.04", "Ga#10": "0.07 0.03 0.03", "Ga#11": "-0.05 -0.01 -0.15", "Ga#12": "-0.02 0.04 -0.15", "Ga#13": "0.10 -0.06 -0.02"}, "changes_of_bonds_with_those_moves": {"Li#2–N#7": -0.52, "Li#2–N#8": -0.51, "B#1–Li#2": 0.69, "Li#2–Ga#9": 0.18, "Li#2–Ga#10": 0.21, "Li#2–N#5": 0.7, "Li#2–N#4": 0.65, "Li#2–Ga#11": -0.49, "Li#2–Ga#12": -0.51, "Li#2–Ga#13": -1.03, "B#1–N#4": -0.46, "B#1–N#5": -0.61, "B#1–N#6": 1.48}, "direction_of_B#1's_move": "44° from the c axis", "isotopes_in_r²SCAN": [{"change": "⁶Li in place of ⁷Li at Li#2", "wavenumber_cm⁻¹": 390, "shift_cm⁻¹": 7.3}, {"change": "¹⁰B in place of ¹¹B at B#1", "wavenumber_cm⁻¹": 387, "shift_cm⁻¹": 4.2}, {"change": "¹⁵N in place of ¹⁴N at N#6", "wavenumber_cm⁻¹": 380, "shift_cm⁻¹": -2.8}]}, {"r²SCAN_wavenumber_cm⁻¹": 376, "degeneracy": 1, "lies": "in the gap between the host's phonon bands, from 342 to 538 cm⁻¹", "shares_of_its_kinetic_energy": {"Li#2": 0.21, "B#1": 0.17, "N#6": 0.1, "Ga#13": 0.07, "N#4": 0.05, "N#5": 0.04}, "moves_for_a_longest_of_1": {"B#1": "0.22 -0.07 -0.67", "Li#2": "0.63 -0.36 -0.69", "N#3": "0.14 -0.06 -0.13", "N#4": "0.32 -0.01 -0.08", "N#5": "0.16 -0.27 -0.06", "N#6": "0.09 -0.03 0.48", "N#7": "0.03 0.00 -0.09", "N#8": "0.01 -0.01 -0.08", "Ga#9": "-0.02 -0.07 -0.05", "Ga#10": "0.03 0.06 -0.05", "Ga#11": "0.06 0.04 -0.02", "Ga#12": "-0.01 -0.08 -0.03", "Ga#13": "-0.10 0.07 0.13"}, "changes_of_bonds_with_those_moves": {"Li#2–N#6": -0.16, "Li#2–N#7": 0.58, "Li#2–N#8": 0.6, "B#1–Li#2": -0.43, "Li#2–N#5": -0.71, "Li#2–N#4": -0.69, "Li#2–Ga#11": 0.22, "Li#2–Ga#12": 0.23, "Li#2–Ga#13": 1.17, "B#1–N#3": -0.24, "B#1–N#4": -0.28, "B#1–N#5": -0.36, "B#1–N#6": 1.16}, "direction_of_Li#2's_move": "46° from the c axis", "isotopes_in_r²SCAN": [{"change": "⁶Li in place of ⁷Li at Li#2", "wavenumber_cm⁻¹": 379, "shift_cm⁻¹": 2.9}, {"change": "¹⁰B in place of ¹¹B at B#1", "wavenumber_cm⁻¹": 379, "shift_cm⁻¹": 2.6}]}], "light_atoms_in_r²SCAN": [{"atom": "Li#2", "neighbours_Å": {"N#6": 1.869, "N#7": 2.035, "N#8": 2.037, "B#1": 2.114, "Ga#9": 2.252, "Ga#10": 2.254, "N#5": 2.289, "N#4": 2.289, "Ga#11": 2.406, "Ga#12": 2.407, "Ga#13": 2.544}, "principal_axes": [{"axis": "-0.78 0.44 -0.44", "force_constant_eV/Å²": 10.5, "own_wavenumber_cm⁻¹": 639, "quartiles_cm⁻¹": [530, 640, 780]}, {"axis": "0.48 0.88 0.01", "force_constant_eV/Å²": 7.9, "own_wavenumber_cm⁻¹": 553, "quartiles_cm⁻¹": [530, 580, 590]}, {"axis": "0.39 -0.21 -0.90", "force_constant_eV/Å²": 4.85, "own_wavenumber_cm⁻¹": 434, "quartiles_cm⁻¹": [380, 380, 480]}]}, {"atom": "B#1", "neighbours_Å": {"N#3": 1.579, "N#4": 1.671, "N#5": 1.687, "N#6": 1.79, "Li#2": 2.114}, "principal_axes": [{"axis": "-0.84 0.45 0.30", "force_constant_eV/Å²": 23.0, "own_wavenumber_cm⁻¹": 754, "quartiles_cm⁻¹": [630, 860, 860]}, {"axis": "0.49 0.87 0.07", "force_constant_eV/Å²": 13.4, "own_wavenumber_cm⁻¹": 575, "quartiles_cm⁻¹": [430, 520, 750]}, {"axis": "0.23 -0.21 0.95", "force_constant_eV/Å²": 10.3, "own_wavenumber_cm⁻¹": 504, "quartiles_cm⁻¹": [380, 440, 630]}]}], "bonds_by_method_Å": {"Li#2–N#6": {"r²SCAN": 1.869, "HSE06": 1.863, "PBEsol": 1.873, "RPBE": 1.88}, "B#1–N#3": {"r²SCAN": 1.579, "HSE06": 1.586, "PBEsol": 1.588, "RPBE": 1.583}}, "host_crystal": {"primitive_cell_Å": ["3.1839 0.0000 0.0000", "-1.5920 2.7574 0.0000", "0.0000 0.0000 5.1846"], "supercell_matrices": {"72 sites": [[-2, 1, 1], [2, -1, 1], [3, 3, 1]]}}, "run_times": ["r²SCAN relaxation, force constants and local modes, in VASP, in the small cell (73 atoms): 7,204 s on 16 vCPUs (Intel Xeon).", "HSE06 relaxation and displacements, in VASP, in the small cell (73 atoms): 2,673 s on 32 vCPUs (Intel Xeon).", "PBEsol relaxation and displacements, in VASP, in the small cell (73 atoms): 642 s on 16 vCPUs (AMD EPYC).", "RPBE relaxation and displacements, in VASP, in the small cell (73 atoms): 814 s on 16 vCPUs (AMD EPYC).", "r²SCAN single point at another spin, in VASP, in the small cell (73 atoms): 182 s on 16 vCPUs (AMD EPYC)."]}